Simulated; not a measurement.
{"series": "Local modes of Si_In(+1) across hosts", "what_changes": "the host", "about": "These values are gathered from the members' own records, and the series may have further members that aren't given here. A pair of members is compared in the methods that have both. The methods disagree on it if two put it in opposite orders, each by more than any stated margin, and it's otherwise too close to tell if one is within that margin. Signs are counted likewise. A percentage is null where the mean size is within the margin. Agreement between methods doesn't show that they're right.", "quantities": [{"quantity": "the harmonic wavenumber of the highest local vibrational mode of the defect's light atoms and their neighbours, in cm⁻¹", "methods_and_checks": ["Plane-wave PAW DFT in VASP, by finite displacements, in cells of 64 to 224 sites. Each method relaxes the defect itself, on one fixed lattice. A mode counts as local only outside the host's phonon bands, so a defect with none may still vibrate faster than one whose mode lies in a gap between them. Another method's value is for the mode that is highest in r²SCAN, though it may not be that method's own highest. It's r²SCAN's value times their ratio, which may be from a smaller cell or fewer k-points. A small v is a vacancy. For modes of heavier atoms, r²SCAN passed a check against 45 measured lines in semiconductors, with none in an oxide. It found no mode for one. Its harmonic values of the rest were 2.0% off on average and 9% at worst, and its changes between defects in one host were 8% off, with the right sign in 269 of the 270 that were over 3%. HSE06 was about 2% off, and PBEsol and RPBE 3 to 4% too low."], "members": [{"member": "In₀.₅Ga₀.₅As, with In and Ga in alternate (001) planes (the real alloy is mostly random)", "note": "In r²SCAN it lies 33% above the host's phonon bands. The light atom with the largest share is Si (83%), which is nearest to As at 2.42 Å and As at 2.42 Å.", "r²SCAN": 357.0, "HSE06": 364.0, "PBEsol": 345.0, "RPBE": 362.0}, {"member": "bixbyite In₂O₃", "note": "In r²SCAN it lies 6% above the host's phonon bands. It's mostly a motion of the atoms about the light ones.", "r²SCAN": 666.0, "HSE06": 667.0, "PBEsol": 642.0, "RPBE": 661.0}, {"member": "zinc-blende InP", "note": "In r²SCAN it lies 21% above the host's phonon bands. The light atom with the largest share is Si (59%), which is nearest to P at 2.31 Å and P at 2.31 Å.", "r²SCAN": 412.0, "HSE06": 420.0, "PBEsol": 406.0, "RPBE": 418.0}], "agreement": {"margin": 10.0, "all methods": {"on_each_member's_sign": {"agree": 3, "disagree": 0}, "on_each_pair's_order": {"agree": 3, "disagree": 0}}, "HSE06 against r²SCAN": {"on_each_member's_sign": {"agree": 3, "disagree": 0}, "on_each_pair's_order": {"agree": 3, "disagree": 0}, "mean_difference": 5.33, "mean_absolute_difference_as_percent_of_the_mean_size": 1.1, "mean_absolute_difference_in_changes_between_members_as_percent_of_their_mean_size": 2.3}, "PBEsol against r²SCAN": {"on_each_member's_sign": {"agree": 3, "disagree": 0}, "on_each_pair's_order": {"agree": 3, "disagree": 0}, "mean_difference": -14.0, "mean_absolute_difference_as_percent_of_the_mean_size": 2.9, "mean_absolute_difference_in_changes_between_members_as_percent_of_their_mean_size": 5.8}, "RPBE against r²SCAN": {"on_each_member's_sign": {"agree": 3, "disagree": 0}, "on_each_pair's_order": {"agree": 3, "disagree": 0}, "mean_difference": 2.0, "mean_absolute_difference_as_percent_of_the_mean_size": 1.1, "mean_absolute_difference_in_changes_between_members_as_percent_of_their_mean_size": 3.6}}}]}